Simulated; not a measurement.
{"series": "Diffusion of Cl along the Σ5 (001) twist boundary of metals", "what_changes": "the host", "about": "These values are gathered from the members' own records, and the series may have further members that aren't given here. A pair of members is compared in the methods that have both. The methods disagree on it if two put it in opposite orders, each by more than any stated margin, and it's otherwise too close to tell if one is within that margin. Signs are counted likewise. A percentage is null where the mean size is within the margin. Agreement between methods doesn't show that they're right.", "quantities": [{"quantity": "activation energy in the easiest direction, in eV", "methods_and_checks": ["r²SCAN forms and saddles in the DFT code, from a learned potential's search, with the other methods as single points on those structures, scaled to their own lattices. They're at 0 K, with one defect in a small periodic cell. Each activation energy counts from the lowest state in its own cell, so a boundary that binds the mover can have a higher one than the crystal and still carry more. H, B, C, N and O were made to travel only as interstitials. This sort missed its lab check, of activation energies in metals. Differences between guests in one metal were off by 0.41 eV, or 148% of their measured size. Differences between metals' self-diffusion were off by 0.50 eV, or 54% of their measured size. Most guests' measurements are of the triple product, which includes segregation, and were compared with the route's top over the guest in the perfect crystal. The median of three of our higher-energy boundaries stood for a polycrystal. Each was taken in its easiest direction, though a real polycrystal needs the harder ones too."], "members": [{"member": "Cu (fcc)", "note": "For Cl in place of Cu, with one Cu vacancy, at the boundary: its highest hop along [310] moves 4 atoms at once, by 7.4 Å in all, in a cell only 8.0 Å wide, so its barrier may depend on that width.", "r²SCAN": 0.79, "PBEsol": 0.83, "RPBE": 0.68}, {"member": "Mo (bcc)", "r²SCAN": 1.45, "PBEsol": 1.47, "RPBE": 1.3}, {"member": "Rh (fcc)", "r²SCAN": 1.7, "PBEsol": 1.83, "RPBE": 1.53}, {"member": "Ir (fcc)", "r²SCAN": 2.49, "PBEsol": 2.36, "RPBE": 2.25}], "agreement": {"margin": 0.05, "all methods": {"on_each_member's_sign": {"agree": 4, "disagree": 0}, "on_each_pair's_order": {"agree": 6, "disagree": 0}}, "PBEsol against r²SCAN": {"on_each_member's_sign": {"agree": 4, "disagree": 0}, "on_each_pair's_order": {"agree": 6, "disagree": 0}, "mean_difference": 0.015, "mean_absolute_difference_as_percent_of_the_mean_size": 5.0, "mean_absolute_difference_in_changes_between_members_as_percent_of_their_mean_size": 15.0}, "RPBE against r²SCAN": {"on_each_member's_sign": {"agree": 4, "disagree": 0}, "on_each_pair's_order": {"agree": 6, "disagree": 0}, "mean_difference": -0.168, "mean_absolute_difference_as_percent_of_the_mean_size": 10.4, "mean_absolute_difference_in_changes_between_members_as_percent_of_their_mean_size": 7.7}}}, {"quantity": "segregation energy of the lowest state, in eV (negative where it's bound)", "methods_and_checks": ["r²SCAN forms and saddles in the DFT code, from a learned potential's search, with the other methods as single points on those structures, scaled to their own lattices. They're at 0 K, with one defect in a small periodic cell. Each activation energy counts from the lowest state in its own cell, so a boundary that binds the mover can have a higher one than the crystal and still carry more. H, B, C, N and O were made to travel only as interstitials. This sort missed its lab check, of activation energies in metals. Differences between guests in one metal were off by 0.41 eV, or 148% of their measured size. Differences between metals' self-diffusion were off by 0.50 eV, or 54% of their measured size. Most guests' measurements are of the triple product, which includes segregation, and were compared with the route's top over the guest in the perfect crystal. The median of three of our higher-energy boundaries stood for a polycrystal. Each was taken in its easiest direction, though a real polycrystal needs the harder ones too."], "members": [{"member": "Cu (fcc)", "note": "For Cl in place of Cu, with one Cu vacancy, at the boundary: its highest hop along [310] moves 4 atoms at once, by 7.4 Å in all, in a cell only 8.0 Å wide, so its barrier may depend on that width.", "r²SCAN": -0.94, "PBEsol": -0.8, "RPBE": -0.82}, {"member": "Mo (bcc)", "r²SCAN": -2.17, "PBEsol": -1.88, "RPBE": -1.79}, {"member": "Rh (fcc)", "r²SCAN": -1.52, "PBEsol": -1.47, "RPBE": -1.38}, {"member": "Ir (fcc)", "r²SCAN": -2.16, "PBEsol": -1.93, "RPBE": -2.04}], "agreement": {"margin": 0.05, "all methods": {"on_each_member's_sign": {"agree": 4, "disagree": 0}, "on_each_pair's_order": {"agree": 5, "disagree": 0, "too_close_to_tell": 1}}, "PBEsol against r²SCAN": {"on_each_member's_sign": {"agree": 4, "disagree": 0}, "on_each_pair's_order": {"agree": 5, "disagree": 0, "too_close_to_tell": 1}, "mean_difference": 0.178, "mean_absolute_difference_as_percent_of_the_mean_size": 10.5, "mean_absolute_difference_in_changes_between_members_as_percent_of_their_mean_size": 18.7}, "RPBE against r²SCAN": {"on_each_member's_sign": {"agree": 4, "disagree": 0}, "on_each_pair's_order": {"agree": 5, "disagree": 0, "too_close_to_tell": 1}, "mean_difference": 0.19, "mean_absolute_difference_as_percent_of_the_mean_size": 11.2, "mean_absolute_difference_in_changes_between_members_as_percent_of_their_mean_size": 18.5}}}, {"quantity": "activation energy in the easiest direction less the perfect crystal's, in eV", "methods_and_checks": ["r²SCAN forms and saddles in the DFT code, from a learned potential's search, with the other methods as single points on those structures, scaled to their own lattices. They're at 0 K, with one defect in a small periodic cell. Each activation energy counts from the lowest state in its own cell, so a boundary that binds the mover can have a higher one than the crystal and still carry more. H, B, C, N and O were made to travel only as interstitials. This sort missed its lab check, of activation energies in metals. Differences between guests in one metal were off by 0.41 eV, or 148% of their measured size. Differences between metals' self-diffusion were off by 0.50 eV, or 54% of their measured size. Most guests' measurements are of the triple product, which includes segregation, and were compared with the route's top over the guest in the perfect crystal. The median of three of our higher-energy boundaries stood for a polycrystal. Each was taken in its easiest direction, though a real polycrystal needs the harder ones too."], "members": [{"member": "Cu (fcc)", "note": "For Cl in place of Cu, with one Cu vacancy, at the boundary: its highest hop along [310] moves 4 atoms at once, by 7.4 Å in all, in a cell only 8.0 Å wide, so its barrier may depend on that width.", "r²SCAN": -0.65, "PBEsol": -0.76, "RPBE": -0.56}, {"member": "Mo (bcc)", "r²SCAN": -1.62, "PBEsol": -1.69, "RPBE": -1.7}, {"member": "Rh (fcc)", "r²SCAN": -1.03, "PBEsol": -1.35, "RPBE": -1.07}, {"member": "Ir (fcc)", "r²SCAN": -0.7, "PBEsol": -1.11, "RPBE": -0.73}], "agreement": {"margin": 0.05, "all methods": {"on_each_member's_sign": {"agree": 4, "disagree": 0}, "on_each_pair's_order": {"agree": 5, "disagree": 0, "too_close_to_tell": 1}}, "PBEsol against r²SCAN": {"on_each_member's_sign": {"agree": 4, "disagree": 0}, "on_each_pair's_order": {"agree": 5, "disagree": 0, "too_close_to_tell": 1}, "mean_difference": -0.228, "mean_absolute_difference_as_percent_of_the_mean_size": 22.8, "mean_absolute_difference_in_changes_between_members_as_percent_of_their_mean_size": 38.0}, "RPBE against r²SCAN": {"on_each_member's_sign": {"agree": 4, "disagree": 0}, "on_each_pair's_order": {"agree": 5, "disagree": 0, "too_close_to_tell": 1}, "mean_difference": -0.015, "mean_absolute_difference_as_percent_of_the_mean_size": 6.0, "mean_absolute_difference_in_changes_between_members_as_percent_of_their_mean_size": 16.0}}}, {"quantity": "activation energy of that mover's dilute flux in the easiest direction less the perfect crystal's, in eV (with the segregation energy counted)", "methods_and_checks": ["r²SCAN forms and saddles in the DFT code, from a learned potential's search, with the other methods as single points on those structures, scaled to their own lattices. They're at 0 K, with one defect in a small periodic cell. Each activation energy counts from the lowest state in its own cell, so a boundary that binds the mover can have a higher one than the crystal and still carry more. H, B, C, N and O were made to travel only as interstitials. This sort missed its lab check, of activation energies in metals. Differences between guests in one metal were off by 0.41 eV, or 148% of their measured size. Differences between metals' self-diffusion were off by 0.50 eV, or 54% of their measured size. Most guests' measurements are of the triple product, which includes segregation, and were compared with the route's top over the guest in the perfect crystal. The median of three of our higher-energy boundaries stood for a polycrystal. Each was taken in its easiest direction, though a real polycrystal needs the harder ones too."], "members": [{"member": "Cu (fcc)", "note": "For Cl in place of Cu, with one Cu vacancy, at the boundary: its highest hop along [310] moves 4 atoms at once, by 7.4 Å in all, in a cell only 8.0 Å wide, so its barrier may depend on that width.", "r²SCAN": -1.6, "PBEsol": -1.56, "RPBE": -1.39}, {"member": "Mo (bcc)", "r²SCAN": -3.79, "PBEsol": -3.58, "RPBE": -3.49}, {"member": "Rh (fcc)", "r²SCAN": -2.56, "PBEsol": -2.82, "RPBE": -2.44}, {"member": "Ir (fcc)", "r²SCAN": -2.86, "PBEsol": -3.04, "RPBE": -2.78}], "agreement": {"margin": 0.05, "all methods": {"on_each_member's_sign": {"agree": 4, "disagree": 0}, "on_each_pair's_order": {"agree": 6, "disagree": 0}}, "PBEsol against r²SCAN": {"on_each_member's_sign": {"agree": 4, "disagree": 0}, "on_each_pair's_order": {"agree": 6, "disagree": 0}, "mean_difference": -0.0475, "mean_absolute_difference_as_percent_of_the_mean_size": 6.4, "mean_absolute_difference_in_changes_between_members_as_percent_of_their_mean_size": 23.7}, "RPBE against r²SCAN": {"on_each_member's_sign": {"agree": 4, "disagree": 0}, "on_each_pair's_order": {"agree": 6, "disagree": 0}, "mean_difference": 0.178, "mean_absolute_difference_as_percent_of_the_mean_size": 6.6, "mean_absolute_difference_in_changes_between_members_as_percent_of_their_mean_size": 10.9}}}]}